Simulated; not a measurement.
{"formula": "LaAu3Al7", "space_group": "R-3c", "property": "orbital make-up of the electronic states", "method": {"name": "r²SCAN, with Löwdin's projections of the states", "program": "our DFT code", "known_error": "In our tests on 61 crystals, our DFT code and VASP agreed within 0.05 eV on a centre and 1 point on a share nine times in ten, but another choice of orbitals often changes a share by 10 to 60% of itself, and typically moves a centre by 0.1 eV, or by 0.3 for an early metal's d and 0.7 for a metal's p."}, "notes": ["Our DFT code projects the states on free atoms' orbitals, made orthogonal by Löwdin's method, and our own script averages over energy, so counts and shares are approximate.", "A shell's centre is the mean energy of the middle 80% of its filled states, over all its element's atoms, and its marks are the means around their 10% and 90% points. Its count includes its share of the bonds, so a formally empty shell has one too.", "Energies are from the Fermi level, and states are counted down to −12 eV, or −17 for La 5d and Al 3p. A shell may have gaps between its marks, so its centre is a mean and needn't be a level. Weight in a distant band can pull a mark far out, and the centre too.", "Densities of states are of both spins, and are converged to about 5%, except beside narrow peaks and in dips. Those at the Fermi level are averaged over about 0.1 eV, so beside a steep edge they take in its tail.", "The rest of the states lies in shells that aren't named, such as most elements' outer s, or in no orbital, as between the atoms. Most metals' empty p shells aren't projected on, so their neighbours' counts and shares take in part of that weight.", "The d shell of La is wide enough to take in part of the neighbours' states, so its weight in the filled states and at the Fermi level can be too high.", "The f shell of La is empty in the free atom, so its count is mixed in from other states, and its weight in the filled states and at the Fermi level depends much on the projection.", "These states are calculated without spin–orbit coupling, which would split Au 5d."], "values": {"filled_shells": {"La 5d": {"electrons_per_atom": 2.5, "centre_eV": -2.61, "lower_mark_eV": -6.9, "upper_mark_eV": -0.5}, "La 4f": {"electrons_per_atom": 0.2, "centre_eV": -2.23, "lower_mark_eV": -5.9, "upper_mark_eV": -0.3}, "Au 5d": {"electrons_per_atom": 9.5, "centre_eV": -5.97, "lower_mark_eV": -6.9, "upper_mark_eV": -4.7}, "Al 3p": {"electrons_per_atom": 2.2, "centre_eV": -3.68, "lower_mark_eV": -8.1, "upper_mark_eV": -0.7}}, "states_at_the_fermi_level_per_eV_per_atom": 0.19, "mean_states_per_eV_per_atom_in_ranges_from_the_fermi_level": {"−1.5 to 0 eV": 0.42, "−0.3 to 0 eV": 0.24, "0 to 0.3 eV": 0.15, "0 to 1.5 eV": 0.25}, "shares_at_the_fermi_level_percent": {"Al 3p": 54, "La 5d": 15, "Au 5d": 5, "La 4f": 3, "the rest": 24}, "states_at_the_fermi_level_per_eV_per_atom_of_its_element": {"La 5d": 0.3, "La 4f": 0.055, "Au 5d": 0.037, "Al 3p": 0.16}}, "structure": {"cell": {"a": 8.153, "c": 21.215}, "sites": [["La", "6b", 0, 0, 0], ["Au", "18e", 0.3208, 0, 0.25], ["Al", "6a", 0, 0, 0.25], ["Al", "36f", 0.0096, 0.2031, 0.1372]], "relaxed_in": "r²SCAN", "starting_structure": "a guess, made by putting other elements into another crystal's structure, and relaxing or resizing it with learned potentials"}, "ground_state": {"method": "r²SCAN", "program": "our DFT code", "energy_above_hull_meV_per_atom": 31, "magnetic_order": "none"}, "notes_on_the_results": {"notes": ["Within 1.5 eV of the Fermi level the density of states, per eV and atom and averaged over about 0.1 eV, is highest (0.54) at −1.25 eV. It stays above half of that from −2.63 to −0.23 eV, which reaches beyond those 1.5 eV. Within 1.5 eV of the Fermi level it is lowest (0.065) at +0.60 eV."]}, "run_times": {"this_property": ["Our DFT code, r²SCAN single point with density of states (22 atoms, 6×6×6 k-mesh, 10×10×10 k-mesh for the density of states): 45 s on 16 vCPUs (AMD EPYC)."]}}